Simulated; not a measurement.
{"material": "Fm-3m Li₂S(111) on P-1 Bi₄O₇(010)", "family": "junctions of semiconductors and insulators", "design": {"substrate": "Bi4O7", "film": "Li2S", "fit": 1}, "method": "One abrupt interface between two stoichiometric slabs in vacuum, at 0 K, with the film strained to the substrate. Each crystal was relaxed beforehand in r²SCAN+rVV10 in VASP. The learned potential PET-MAD ranked its faces and endings, and with D3 chose the arrangement, and but for a ferromagnet set the film's thinning and inner displacements and each slab's far face, which DFT holds as they are. r²SCAN+rVV10 in our DFT code (PAW, 480 eV, dipole correction) relaxed up to 6 Å on each side of the interface, and the same atoms of each slab alone, for up to three pairs of endings. The values are those of the pair with the highest work of separation less what its two cuts cost in the potential. Band edges are those of the unstrained bulk crystals in HSE06, plus any spin–orbit shift from r²SCAN in VASP, lined up by the atoms' potentials in each slab's middle, and followed to the interface along any field there.", "check_against_measurements": {"summary": "The valence offsets were compared with published measurements on 103 pairs, whatever face was measured, and the conduction offsets on 40, many of them derived from measured gaps. They were 0.91 and 0.93 eV off (root mean square). Half of the valence offsets were within 0.38 eV, but 19 missed by over 1 eV, and the worst by 3.9 eV. Sorted afterwards, those with a face that is said to be made neutral by a partly filled plane, or with a warning of a field, did no better than predicting no change, and those with a gap of over 6 eV were about 1.2 eV off. The work and the dipole are unchecked. About a fifth of the library was added after this comparison: most of its magnets, ordered alloys and semimetals, every crystal of over 24 atoms, and those with Pr, Nd or a noble gas.", "properties": {"valence offset": {"bar": "missed, with a mean error in a change of 0.92 eV, against a bar of 0.35 and 1.76 for predicting no change", "least_change_taken_as_resolved": "0.95 eV"}, "conduction offset": {"bar": "missed, with a mean error in a change of 0.70 eV, against a bar of 0.35 and 1.42 for predicting no change", "least_change_taken_as_resolved": "0.95 eV"}}}, "warnings": ["Nothing tests whether the two crystals would react, or whether this interface could be grown. Other faces, endings or oxygen contents can give very different values."], "caution": "Some of these results are doubtful; see the notes after them.", "substrate": {"formula": "Bi4O7", "space_group": "P-1", "lattice_lengths_A": [6.724, 6.945, 7.801], "face": "(010)", "cells_in_the_ending": 1, "outer_planes_before_relaxing": "Bi₂, O₂ at 1.0 Å, O₂ at 1.3 Å, O₃ at 2.9 Å", "hse06_gap_eV": 2.09, "spin_orbit_coupling_included": true, "bare_ionisation_energy_eV": 4.86, "bare_electron_affinity_eV": 2.77}, "film": {"formula": "Li2S", "space_group": "Fm-3m", "lattice_lengths_A": [5.66, 5.66, 5.66], "face": "(111)", "cells_in_the_ending": 1, "outer_planes_before_relaxing": "Li, S at 0.8 Å, Li at 1.6 Å", "hse06_gap_eV": 4.32, "spin_orbit_coupling_included": false, "bare_ionisation_energy_eV": 4.88, "bare_electron_affinity_eV": 0.55}, "fit": "4 cells of Li₂S(111) on 1 of Bi₄O₇(010), with [1-21] along [100], in 52.4 Å² and 160 atoms; the film is strained by −1.8% and −3.7% in the plane and +1.2% along its normal", "values": {"valence_offset_eV": 0.38, "conduction_offset_eV": 2.61, "work_of_separation_J_per_m2": 0.93, "shortest_distance_across_A": 1.91, "interface_dipole_eV": 0.4, "alignment": "staggered (type II), with the lower conduction edge in Bi₄O₇ and the higher valence edge in Li₂S"}, "standard_errors": {}, "definitions": {"valence_offset_eV": "The film's valence edge less the substrate's.", "conduction_offset_eV": "The film's conduction edge less the substrate's.", "work_of_separation_J_per_m2": "The energy to part the interface into two relaxed slabs, with the film still strained.", "shortest_distance_across_A": "The shortest distance between an atom of the substrate and one of the film.", "interface_dipole_eV": "How far joining raises the film's levels against the substrate's, from where a common vacuum level puts them."}, "search": ["the learned potential PET-MAD, with D3's dispersion, relaxed 32 placings of 2 pairs of endings, and has a work of separation of 1.13 J/m² for this one", "Bi₄O₇ ends, before relaxing and in one cell of its face, in Bi₂, O₂ at 1.0 Å, O₂ at 1.3 Å, O₃ at 2.9 Å", "Li₂S ends, before relaxing and in one cell of its face, in Li, S at 0.8 Å, Li at 1.6 Å"], "other_endings": ["in the same DFT with Bi₄O₇ ending in another arrangement of the same planes, which ranks 0.03 J/m² behind: valence offset +0.44 eV, conduction offset +2.67 eV, dipole +0.44 eV and work of separation 0.96 J/m²"], "bonding": "shortest distance across 1.91 Å (Li–O, the film's atom first); contacts within 1.17 times their covalent radii and 0.7 Å of both atoms' shortest: Li–O 13.3 per nm² at 1.91–2.04 Å, S–Bi 3.8 per nm² at 2.85–2.95 Å, Li–Bi 3.8 per nm² at 2.90–3.12 Å", "structure": {"cell_A": [[6.724, 0.0, 0.0], [-0.148, 7.8, 0.0], [0.0, 0.0, 60.48]], "symbols": "Bi Bi O O O O O O O Bi Bi Bi Bi O O O O O O O Bi Bi Bi Bi O O O O O O O Bi Bi Bi Bi O O O O O O O Bi Bi Bi Bi O O O O O O O Bi Bi Bi Bi O O O O O O O Bi Bi Bi Bi O O O O O O O Bi Bi Bi Bi O O O O O O O Bi Bi Li S Li Li S Li Li S Li Li S Li Li S Li Li S Li Li S Li Li S Li Li S Li Li S Li Li S Li Li S Li Li S Li Li S Li Li S Li Li S Li Li S Li Li S Li Li S Li Li S Li Li S Li Li S Li Li S Li Li S Li", "substrate_atoms": 88, "positions_from_the_learned_potential_A": [[3.32, 3.52, 7.83], [0.04, 1.35, 8.21], [1.37, 3.04, 8.48], [1.21, 7.69, 8.68], [3.96, 5.08, 8.96], [4.37, 2.1, 8.91], [3.71, 7.49, 10.57], [6.42, 1.31, 10.36], [6.41, 5.8, 10.69], [0.86, 3.66, 10.91], [4.4, 1.65, 11.0], [4.39, 5.55, 10.97], [1.26, 7.46, 10.83], [2.35, 5.23, 11.34], [2.4, 1.99, 11.36], [5.04, 3.59, 11.54], [4.74, 1.33, 13.04], [4.57, 5.9, 13.04], [0.74, 3.42, 13.11], [0.77, 0.0, 13.36], [1.92, 5.63, 14.06], [5.54, 3.61, 14.1], [1.9, 1.75, 14.25], [5.37, 7.53, 14.29], [-0.06, 5.36, 14.99], [6.68, 1.96, 15.2], [2.71, 7.23, 15.33], [2.71, 4.07, 15.34], [2.37, 1.75, 16.82], [4.98, 3.38, 16.93], [5.03, 0.18, 17.11], [6.13, 5.58, 17.36], [2.94, 3.7, 17.4], [2.87, 7.6, 17.4], [6.48, 1.82, 17.45], [0.86, 7.23, 17.7], [0.91, 4.03, 17.87], [3.52, 5.65, 17.99], [3.17, 3.34, 19.46], [3.17, 0.18, 19.48], [5.94, 5.45, 19.6], [5.95, 2.05, 19.82], [0.37, 7.68, 20.52], [3.99, 5.66, 20.55], [0.35, 3.8, 20.71], [3.97, 1.78, 20.74], [5.12, 7.41, 21.44], [5.13, 4.0, 21.66], [1.32, 1.47, 21.78], [1.17, 6.12, 21.8], [0.82, 3.8, 23.27], [3.43, 5.43, 23.39], [3.48, 2.23, 23.56], [4.58, 7.63, 23.81], [1.4, 5.75, 23.86], [1.47, 1.85, 23.86], [4.94, 3.87, 23.9], [6.19, 1.48, 24.15], [6.09, 6.07, 24.33], [1.98, 7.7, 24.44], [1.63, 5.38, 25.92], [1.63, 2.23, 25.93], [4.39, 7.5, 26.06], [4.4, 4.1, 26.27], [5.7, 1.92, 26.97], [2.45, 7.71, 27.01], [5.53, 5.85, 27.16], [2.43, 3.83, 27.2], [3.73, 1.67, 27.92], [3.6, 6.05, 28.13], [6.44, 3.51, 28.28], [6.52, 0.33, 28.22], [6.04, 5.84, 29.75], [1.95, 7.46, 29.91], [1.99, 4.23, 30.08], [3.18, 1.97, 30.38], [-0.07, 7.79, 30.25], [-0.05, 3.88, 30.32], [3.44, 5.86, 30.4], [4.68, 3.54, 30.84], [4.76, 0.34, 30.82], [0.64, 1.94, 30.82], [0.1, 7.53, 32.34], [0.04, 4.27, 32.37], [3.13, 1.79, 32.63], [3.1, 6.16, 32.77], [4.54, 0.18, 33.13], [0.92, 5.85, 33.52], [5.55, 6.03, 52.65], [-0.02, 4.08, 51.94], [1.14, 2.14, 51.06], [-0.02, 4.07, 49.46], [1.14, 2.13, 48.61], [5.55, 6.04, 47.78], [1.14, 2.13, 46.16], [5.55, 6.03, 45.32], [-0.02, 4.09, 44.47], [5.55, 6.03, 42.85], [-0.02, 4.08, 42.01], [1.14, 2.14, 41.17], [-0.02, 4.08, 39.54], [1.12, 2.12, 38.71], [5.54, 6.05, 37.9], [1.0, 2.08, 36.06], [5.53, 2.17, 35.17], [5.02, 3.55, 32.81], [5.62, 2.13, 52.65], [0.06, 0.18, 51.94], [1.07, 6.04, 51.06], [0.05, 0.17, 49.46], [1.06, 6.03, 48.61], [5.62, 2.14, 47.78], [1.07, 6.03, 46.16], [5.62, 2.13, 45.32], [0.05, 0.19, 44.47], [5.62, 2.13, 42.85], [0.06, 0.18, 42.01], [1.06, 6.04, 41.17], [0.06, 0.18, 39.54], [1.07, 6.04, 38.77], [5.61, 2.16, 37.8], [1.07, 6.03, 36.4], [5.58, 6.07, 35.51], [1.15, 1.54, 32.72], [2.3, 0.18, 52.65], [3.31, 6.03, 51.94], [4.47, 4.09, 51.06], [3.31, 6.02, 49.46], [4.46, 4.08, 48.61], [2.29, 0.19, 47.78], [4.47, 4.08, 46.16], [2.3, 0.18, 45.32], [3.3, 6.04, 44.47], [2.3, 0.18, 42.85], [3.31, 6.03, 42.01], [4.46, 4.09, 41.17], [3.31, 6.03, 39.54], [4.47, 4.08, 38.73], [2.31, 0.22, 37.84], [4.55, 4.05, 36.2], [2.21, 4.08, 35.54], [3.44, 5.84, 34.7], [2.22, 4.08, 52.65], [3.38, 2.13, 51.94], [4.54, 0.19, 51.06], [3.38, 2.12, 49.46], [4.54, 0.18, 48.61], [2.22, 4.09, 47.78], [4.54, 0.18, 46.16], [2.22, 4.08, 45.32], [3.38, 2.14, 44.47], [2.22, 4.08, 42.85], [3.38, 2.13, 42.01], [4.54, 0.19, 41.17], [3.38, 2.13, 39.54], [4.55, 0.2, 38.73], [2.22, 4.06, 37.89], [4.63, 0.24, 36.25], [2.37, 0.15, 35.44], [3.17, 2.26, 34.51]], "relaxed_positions_A": [[3.32, 3.52, 7.83], [0.04, 1.35, 8.21], [1.37, 3.04, 8.48], [1.21, 7.69, 8.68], [3.96, 5.08, 8.96], [4.37, 2.1, 8.91], [3.71, 7.49, 10.57], [6.42, 1.31, 10.36], [6.41, 5.8, 10.69], [0.86, 3.66, 10.91], [4.4, 1.65, 11.0], [4.39, 5.55, 10.97], [1.26, 7.46, 10.83], [2.35, 5.23, 11.34], [2.4, 1.99, 11.36], [5.04, 3.59, 11.54], [4.74, 1.33, 13.04], [4.57, 5.9, 13.04], [0.74, 3.42, 13.11], [0.77, 0.0, 13.36], [1.92, 5.63, 14.06], [5.54, 3.61, 14.1], [1.9, 1.75, 14.25], [5.37, 7.53, 14.29], [-0.06, 5.36, 14.99], [6.68, 1.96, 15.2], [2.71, 7.23, 15.33], [2.71, 4.07, 15.34], [2.37, 1.75, 16.82], [4.98, 3.38, 16.93], [5.03, 0.18, 17.11], [6.13, 5.58, 17.36], [2.94, 3.7, 17.4], [2.87, 7.6, 17.4], [6.48, 1.82, 17.45], [0.86, 7.23, 17.7], [0.91, 4.03, 17.87], [3.52, 5.65, 17.99], [3.17, 3.34, 19.46], [3.17, 0.18, 19.48], [5.94, 5.45, 19.6], [5.95, 2.05, 19.82], [0.37, 7.68, 20.52], [3.99, 5.66, 20.55], [0.35, 3.8, 20.71], [3.97, 1.78, 20.74], [5.12, 7.41, 21.44], [5.13, 4.0, 21.66], [1.32, 1.47, 21.78], [1.17, 6.12, 21.8], [0.82, 3.8, 23.27], [3.43, 5.43, 23.39], [3.48, 2.23, 23.56], [4.58, 7.63, 23.81], [1.4, 5.75, 23.86], [1.47, 1.85, 23.86], [4.94, 3.87, 23.9], [6.19, 1.48, 24.15], [6.09, 6.07, 24.33], [1.98, 7.7, 24.44], [1.63, 5.38, 25.92], [1.63, 2.23, 25.93], [4.39, 7.5, 26.06], [4.4, 4.1, 26.27], [5.7, 1.92, 26.97], [2.45, 7.71, 27.01], [5.53, 5.85, 27.16], [2.43, 3.83, 27.2], [3.73, 1.67, 27.89], [3.6, 6.04, 28.11], [6.42, 3.51, 28.28], [6.52, 0.34, 28.21], [6.03, 5.84, 29.72], [1.93, 7.45, 29.88], [1.96, 4.26, 30.04], [3.17, 1.97, 30.4], [-0.09, 7.79, 30.24], [-0.06, 3.89, 30.32], [3.41, 5.87, 30.39], [4.68, 3.53, 30.86], [4.75, 0.35, 30.8], [0.61, 1.94, 30.82], [0.1, 7.52, 32.32], [0.05, 4.31, 32.34], [3.07, 1.75, 32.6], [3.14, 6.14, 32.77], [4.52, 0.18, 33.14], [0.93, 5.87, 33.55], [5.56, 6.05, 52.71], [-0.01, 4.1, 51.99], [1.15, 2.16, 51.11], [-0.01, 4.09, 49.51], [1.15, 2.15, 48.66], [5.56, 6.06, 47.84], [1.15, 2.15, 46.21], [5.56, 6.05, 45.37], [-0.01, 4.11, 44.53], [5.56, 6.05, 42.91], [-0.01, 4.1, 42.06], [1.15, 2.16, 41.22], [-0.01, 4.1, 39.6], [1.13, 2.14, 38.71], [5.54, 6.07, 37.93], [0.97, 2.1, 36.06], [5.52, 2.21, 35.06], [5.08, 3.6, 32.83], [5.63, 2.15, 52.71], [0.07, 0.2, 51.99], [1.08, 6.06, 51.11], [0.06, 0.19, 49.51], [1.07, 6.05, 48.66], [5.63, 2.16, 47.84], [1.08, 6.05, 46.21], [5.63, 2.15, 45.37], [0.06, 0.21, 44.53], [5.63, 2.15, 42.91], [0.07, 0.2, 42.06], [1.07, 6.06, 41.22], [0.07, 0.2, 39.6], [1.08, 6.06, 38.8], [5.62, 2.18, 37.91], [1.07, 6.05, 36.45], [5.58, 6.09, 35.51], [1.11, 1.48, 32.74], [2.31, 0.2, 52.71], [3.32, 6.05, 51.99], [4.48, 4.11, 51.11], [3.32, 6.04, 49.51], [4.47, 4.1, 48.66], [2.31, 0.21, 47.84], [4.48, 4.1, 46.21], [2.31, 0.2, 45.37], [3.32, 6.06, 44.53], [2.31, 0.2, 42.91], [3.32, 6.05, 42.06], [4.47, 4.11, 41.22], [3.32, 6.05, 39.6], [4.48, 4.1, 38.74], [2.33, 0.24, 37.87], [4.56, 4.05, 36.22], [2.2, 4.11, 35.55], [3.47, 5.8, 34.68], [2.23, 4.1, 52.71], [3.39, 2.15, 51.99], [4.55, 0.21, 51.11], [3.39, 2.14, 49.51], [4.55, 0.2, 48.66], [2.23, 4.11, 47.84], [4.55, 0.2, 46.21], [2.23, 4.1, 45.37], [3.39, 2.16, 44.53], [2.23, 4.1, 42.91], [3.39, 2.15, 42.06], [4.55, 0.21, 41.22], [3.39, 2.15, 39.6], [4.55, 0.22, 38.74], [2.23, 4.08, 37.92], [4.64, 0.28, 36.26], [2.38, 0.15, 35.4], [3.15, 2.31, 34.46]], "largest_force_eV_per_A": 0.024}, "notes_on_the_results": {"known_limit": "An outer plane is only partly filled on Bi₄O₇(010) (which keeps Bi₂ of a plane of Bi₄). Such a face's bare levels may be far from a real surface's, and so may the line-up where the crystals hardly bond. The comparison with measurements didn't count these among its partly filled polar planes. The crystals have begun to react or mix, which the values include, where atoms have lost at least half of their shortest bonds to their own crystal and are bonded to the other: 2 Li of Li₂S (from S to O). Where a line on other endings gives only their values, their warnings weren't printed. Such an ending may have a field, charge in its bands, next to no gap or rearranged atoms, as about half of those in a test of junctions did. Our DFT code often warns that a k-mesh, which is shifted off Γ, lacks the crystal's symmetry. For 107 bulk crystals with that warning, the HSE06 gaps were within 0.1 eV of VASP's. Its effect on the slabs is untested.", "warnings": ["The interface has rearranged, moving an atom of Li in Li₂S by 2.5 Å. The work includes that, and another search could end elsewhere."]}, "run_times": ["structure search with the learned potential PET-MAD and D3 (160 atoms): 656 s on 16 vCPUs (Intel Xeon).", "r²SCAN+rVV10 potentials and edges of a bulk crystal in our DFT code, 2 runs (3 to 22 atoms): 6 to 9 s each on 16 vCPUs (AMD EPYC).", "HSE06 band edges of a bulk crystal in our DFT code (22 atoms): 31 s on 60 vCPUs (AMD EPYC).", "HSE06 band edges of a bulk crystal in our DFT code (3 atoms): 5 s on 16 vCPUs (AMD EPYC).", "r²SCAN+rVV10 relaxation of a slab in our DFT code, 5 runs (72 to 160 atoms): 23 to 338 s each on 16 vCPUs (AMD EPYC).", "r²SCAN+rVV10 single point of a slab in our DFT code, 5 runs (72 to 160 atoms): 20 to 208 s each on 16 vCPUs (AMD EPYC, Intel Xeon)."]}